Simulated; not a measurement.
{"material": "P6₃/mmc Mo₂GaC(0001) on Fm-3m LaAs(100)", "family": "metals on semiconductors and insulators", "design": {"substrate": "LaAs", "film": "Mo2GaC", "fit": 1}, "method": "Our DFT code. r²SCAN+rVV10 with PAW at 480 eV and a dipole correction, on two stoichiometric slabs that meet at one interface, in vacuum. A metal's slab is about 12 Å thick, and another's about 18 to 22 Å, or less in the densest crystals. The learned potential PET-MAD, with D3, thins the strained film, relaxes each slab's far face, and searches the placings of a few stored endings. It moves a magnetic metal, and some other magnets, only as a whole, and those thin as a usual metal does. For up to three pairs of endings, DFT then relaxes up to 6 Å on each side of the interface, with the rest of the film rigid, and the same atoms of each slab alone. The values are those of the pair with the highest work of separation less the cost of its two cuts, which is the potential's less what the bare slabs gain in DFT. Band edges are the unstrained bulk crystals' in HSE06, plus spin–orbit shifts from r²SCAN in VASP where an element is as heavy as Cu (in a magnet, only with Se, Br, Te or I). They are lined up by the atoms' potentials in each slab's middle, and followed to the interface along any field there. Where a metal's carriers enter r²SCAN's own bands, they are read just behind the relaxed atoms. The crystals were relaxed once beforehand in VASP's r²SCAN+rVV10, and PET-MAD ranked their faces.", "check_against_measurements": {"summary": "The barriers were compared with published measurements on 249 pairs, whatever face was measured and with a pair's two barriers related by its measured gap, and were 0.45 eV off for electrons and 0.53 for holes (root mean square), with the largest misses on wide gaps. Their differences between two substrates under one metal beat predicting none, though for electrons only narrowly without the gaps of over 5 eV, but those between two metals on one substrate didn't: they were 0.44 eV off against 0.38, though 70% of those measured at 0.2 eV or more had the right sign. The works were compared with those of 62 pairs, mostly from liquid drops on ceramics or glass and then raised by 28% (the median by which the solid metals' calculated surface energies exceed their liquids' measured surface tensions), and were 0.76 J/m² too high on average, most of all on nitrides, SiC and diamond, and their differences were worse than predicting none (1.04 against 0.54 J/m²). The dipole is unchecked. Where two metals' barriers were calculated to differ by 0.65 eV or more, the measured difference was typically a third of that, so a ranking of metals is the calculation's, and may not hold in real contacts. The 25 electron barriers that were calculated at 0.6 eV or less, with 1.5 eV or more for holes, were 0.5 eV too low on average. About a fifth of the library was added after this comparison: most of its magnets, ordered alloys and semimetals, every crystal of over 24 atoms, and those with Pr, Nd or a noble gas. Eleven electron barriers with those metals, seven of them Cr's, were then 0.77 eV off, or 0.43 without Cr on BN, which was 2.2 eV too low. Three more were stopped unfinished.", "properties": {"electron barrier": {"bar": "missed, with an error in a change of substrate of 0.63 eV, against a bar of 0.40 and 1.31 for predicting no change", "least_change_taken_as_resolved": "0.65 eV"}, "hole barrier": {"bar": "missed, with an error in a change of substrate of 0.80 eV, against a bar of 0.40 and 1.71 for predicting no change", "least_change_taken_as_resolved": "0.8 eV"}}, "failed": {"a barrier's change between two metals on one substrate": "an error of 0.44 eV, against a bar of 0.40 and 0.38 for predicting no change", "work of separation": "an error in a change of 1.04 J/m², against a bar of 0.45 and 0.54 for predicting no change"}}, "known_limit": "Against measurements of liquid metals on crystals with a gap, this method's works of separation did worse than predicting no change. They are those of ideal, clean faces, and can be many times the measured ones, above all on diamond, SiC and nitrides. Our DFT code often warns that a k-mesh, which is shifted off Γ, lacks the crystal's symmetry. For 107 bulk crystals with that warning, the HSE06 gaps were within 0.1 eV of VASP's. Its effect on the slabs is untested.", "no_result": "LaAs has no gap in HSE06 with spin–orbit coupling.", "run_times": ["structure search with the learned potential PET-MAD and D3 (176 atoms): 244 s on 16 vCPUs (AMD EPYC).", "r²SCAN+rVV10 potentials and edges of a bulk crystal in our DFT code (2 atoms): 5 s on 16 vCPUs (AMD EPYC).", "HSE06 band edges of a bulk crystal in our DFT code (2 atoms): 5 s on 16 vCPUs (AMD EPYC)."]}